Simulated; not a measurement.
{"property": "how strain changes a point defect's energies", "host": "α-Al2O3", "formula": "Al2O3", "defect": "an interstitial W", "symbol": "W_i", "method": "Plane-wave PAW DFT, in a supercell of 190 sites with one k-point away from Γ, Gaussian smearing of 0.01 eV and no symmetry, at 0 K and without vibrations, dispersion or spin–orbit coupling. Each charge starts from its own lowest site, structure and spin, which a search of many sites, rebonded shapes and random moves had found in r²SCAN and HSE06, without strain. HSE06 relaxed the atoms to 0.005 eV/Å without strain, and to 0.01 at each strain of the series. DD-r²SCAN and r²SCAN each moved the atoms again, without strain. Each method has its own lattice and elastic constants, and its cutoff's middle is 510 eV in HSE06, 570 eV in DD-r²SCAN and 570 eV in r²SCAN. DD-r²SCAN is a dielectric-dependent global hybrid on r²SCAN, whose 32.2% of exact exchange is the inverse of r²SCAN's optical permittivity. G₀W₀ gives only the slope of the host's gap, on r²SCAN's orbitals and lattice and among 4×4×4 k-points. Each relaxed cell was searched for lower electronic states, with an open shell's net spin held. A strained one starts from the unstrained structure and magnetic order, so another form may come lower under strain. Dipoles come from the stress less the perfect supercell's, averaged over the defect's own symmetry. Charged formation energies have Kumagai and Oba's correction, with r²SCAN's static permittivity and its slope in the strain. Their dipoles take the band edge's own slope, in place of the program's estimated offset.", "known_error": "Against measurements, and as a share of their mean size, HSE06 missed the volumes of 12 dopants in Si, Ge, GaAs and diamond by 20% on average, the pressure shifts of 16 levels in Si, Ge, GaAs and InP by 19%, and the traceless dipoles of 6 defects in Si and diamond by 26%, with every clear sign right. Most of those levels' shifts are largely the band's own. No other host was checked, and so no oxide or nitride.", "definitions": "Strain and stress are positive in tension. The conventional cell's a lies along x and its b in the plane of x and y, and tensors are listed as xx, yy, zz, yz, xz and xy. The elastic dipole is minus the formation energy's slope in the strain, with the atoms' chemical potentials fixed. The relaxation volume is that energy's slope in the pressure, where 1 Å³ is 6.24 meV/GPa. It's the crystal's change of volume at a fixed number of sites. An atom's listed neighbours are only its nearest, and may leave out bonds that are over about a tenth longer. A charged defect's values depend on where its electrons go, and have the Fermi level tied to the valence band's top unless they name the conduction band. Where a strain splits either edge, dipoles and slopes take its mean, while the series takes the highest valence state and the lowest conduction one. Under biaxial strain the crystal is a film on the named plane with a free face, and under uniaxial stress a bar along the named direction with free sides, both by linear elasticity. Slopes are for the printed orientation under each equivalent plane or direction. The series takes at each sign the one that lowers the energy most, as if the defect could turn. Each charge is oriented and turned by itself, so the difference of two charges' printed slopes needn't be a level's. The values hold only for the printed form and its copies under the host's symmetry. Any form on an unlike site or along an unlike bond wasn't strained, though it can lie close in energy and have slopes of the other sign.", "notes": ["At the charge +4: The search met a lower arrangement of the same atoms, as another defect or with the host rebuilt, so this one is only metastable.", "At the charge +4: The search had doubts of its own about this state, such as a rearranged host or a poor fit to a point charge.", "By the search it can also take the charge -2, 0 and +6, at which it wasn't strained.", "All the methods share a supercell and k-point that needn't have the host's symmetry. Where an unpaired electron has nearly equal orbitals to choose from, that can pick one or turn the dipole."], "host_crystal": {"space_group": "R-3c", "a_b_c_Å": {"HSE06": [4.753, 4.753, 12.98], "DD-r²SCAN": [4.719, 4.719, 12.89], "r²SCAN": [4.759, 4.759, 12.996]}, "volume_per_atom_Å3": {"HSE06": 8.46, "DD-r²SCAN": 8.29, "r²SCAN": 8.5}, "bulk_modulus_GPa": {"HSE06": 258, "DD-r²SCAN": 277, "r²SCAN": 255}, "elastic_constants_in_HSE06_GPa": {"C11": 500, "C12": 166, "C13": 121, "C14": 21, "C24": -21, "C33": 503, "C44": 150, "C56": 21, "C66": 167}, "band_gap_eV": {"HSE06": 8.17, "DD-r²SCAN": 10.51, "r²SCAN": 7.15}, "gap_under_pressure_meV_per_GPa": {"HSE06": 51.3, "DD-r²SCAN": 50.2, "r²SCAN": 49.6, "G₀W₀": 56.8}, "dipole_to_add_per_unit_charge_for_the_conduction_band_in_HSE06_eV": [17.6, 17.6, 5.3, 0.0, 0.0, 0.0]}, "states": [{"charge": 4, "net_spin_μB": 0, "structure_in_HSE06": {"point_group_within_0.1_Å": "3", "in_words": "One W has 3 O at 1.84 Å, 3 O at 2.20 Å and 2 Al at 2.49 to 2.51 Å, and lies 0.70 Å from a site of Al, which in the perfect crystal has 6 neighbours at a mean 1.91 Å. One Al lies between the sites, with 6 O at 1.87 to 1.88 Å, 1 Al at 2.35 Å and 1 W at 2.49 Å. The host's other largest moves are Al by 0.57 Å.", "nearest_atoms_Å": ["Al 0.00 0.00 1.24", "W 0.00 0.00 -1.24", "O 0.86 1.52 -1.84", "O 0.89 -1.50 -1.84", "O -1.74 -0.01 -1.84", "O -0.84 -1.36 0.27", "O 0.79 1.28 2.37", "O 1.60 -0.05 0.27", "O -1.50 0.04 2.37", "O -0.76 1.41 0.27", "O 0.72 -1.32 2.37", "Al 0.00 0.00 3.60", "Al 0.00 0.00 -3.76"]}, "Bader_charges_and_volumes_in_HSE06": "W +2.17 e and 10.8 Å³; Al +2.57 e and 2.9 Å³; the perfect host's Al +2.59 e and 3.1 Å³; the perfect host's O -1.72 e and 12.0 Å³", "elastic_dipole_eV": {"HSE06": [27.0, 27.0, 65.9, 0.0, 0.0, 0.0], "DD-r²SCAN": [28.2, 28.2, 68.0, 0.0, 0.0, 0.0], "r²SCAN": [27.7, 27.7, 66.8, 0.0, 0.0, 0.0]}, "relaxation_volume_Å3": {"HSE06": 25.4, "DD-r²SCAN": 24.5, "r²SCAN": 26.1}, "relaxation_volume_with_the_Fermi_level_at_the_conduction_band_Å3": {"HSE06": 58.3, "DD-r²SCAN": 56.7, "r²SCAN": 57.9}, "slopes_of_the_formation_energy": {"meV_per_%_of_biaxial_strain": {"(0 0 1)": {"HSE06": -223, "DD-r²SCAN": -237, "r²SCAN": -239}}, "meV_per_%_of_strain_under_uniaxial_stress": {"[1 0 0], [0 1 0], [1 1 0]": {"HSE06": -78, "DD-r²SCAN": -83, "r²SCAN": -84}}}}, {"charge": 2, "net_spin_μB": 2, "structure_in_HSE06": {"point_group_within_0.04_Å": "-3", "in_words": "One W lies between the sites, with 6 O at 2.08 Å, 2 Al at 2.31 Å and 6 Al at 2.88 Å. The host's other largest moves are Al by 0.39 Å and Al by 0.39 Å. The largest moments, in μB, are 1.42 on W.", "nearest_atoms_Å": ["W 0.00 0.00 0.00", "O -0.96 1.50 1.07", "O 0.82 1.58 -1.07", "O -1.78 -0.08 -1.07", "O -0.82 -1.58 1.07", "O 1.78 0.08 1.07", "O 0.96 -1.50 -1.07", "Al 0.00 0.00 2.31", "Al 0.00 0.00 -2.31", "Al 0.04 2.87 0.24", "Al 2.50 1.41 -0.24", "Al -2.47 1.47 -0.24", "Al 2.47 -1.47 0.24", "Al -0.04 -2.87 -0.24", "Al -2.50 -1.41 0.24"]}, "Bader_charges_and_volumes_in_HSE06": "W +1.15 e and 12.2 Å³", "elastic_dipole_eV": {"HSE06": [27.2, 27.2, 46.5, 0.0, 0.0, 0.0], "DD-r²SCAN": [28.4, 28.4, 48.1, 0.0, 0.0, 0.0], "r²SCAN": [28.1, 28.1, 46.9, 0.0, 0.0, 0.0]}, "relaxation_volume_Å3": {"HSE06": 21.2, "DD-r²SCAN": 20.5, "r²SCAN": 21.8}, "relaxation_volume_with_the_Fermi_level_at_the_conduction_band_Å3": {"HSE06": 37.6, "DD-r²SCAN": 36.6, "r²SCAN": 37.7}, "slopes_of_the_formation_energy": {"meV_per_%_of_biaxial_strain": {"(0 0 1)": {"HSE06": -320, "DD-r²SCAN": -335, "r²SCAN": -340}}, "meV_per_%_of_strain_under_uniaxial_stress": {"[1 0 0], [0 1 0], [1 1 0]": {"HSE06": -112, "DD-r²SCAN": -118, "r²SCAN": -120}}}}, {"charge": 1, "net_spin_μB": 1, "structure_in_HSE06": {"point_group_within_0.04_Å": "-1", "in_words": "One W lies between the sites, with 6 O at 2.13 to 2.15 Å, 2 Al at 2.27 Å and 6 Al at 2.84 to 2.86 Å. The host's other largest moves are Al by 0.35 Å and Al by 0.35 Å. The largest moments, in μB, are 0.70 on W.", "nearest_atoms_Å": ["W 0.00 0.00 0.00", "O 1.83 -0.09 -1.08", "O -1.83 0.09 1.08", "O -0.83 1.63 -1.09", "O 0.83 -1.63 1.09", "O -1.00 -1.54 -1.11", "O 1.00 1.54 1.11", "Al 0.03 0.03 2.27", "Al -0.03 -0.04 -2.27", "Al 0.03 -2.83 -0.25", "Al -0.03 2.83 0.25", "Al -2.48 1.39 -0.24", "Al 2.48 -1.39 0.24", "Al 2.46 1.44 -0.23", "Al -2.46 -1.44 0.23"]}, "Bader_charges_and_volumes_in_HSE06": "W +0.57 e and 13.7 Å³", "elastic_dipole_eV": {"HSE06": [30.2, 27.6, 37.6, 1.6, 1.5, 0.4], "DD-r²SCAN": [31.6, 28.6, 39.1, 1.6, 1.6, 0.3], "r²SCAN": [31.3, 28.2, 37.9, 1.8, 1.2, 0.0]}, "relaxation_volume_Å3": {"HSE06": 19.9, "DD-r²SCAN": 19.3, "r²SCAN": 20.5}, "relaxation_volume_with_the_Fermi_level_at_the_conduction_band_Å3": {"HSE06": 28.1, "DD-r²SCAN": 27.3, "r²SCAN": 28.4}, "slopes_of_the_formation_energy": {"meV_per_%_of_biaxial_strain": {"(0 0 1)": {"HSE06": -397, "DD-r²SCAN": -413, "r²SCAN": -416}}, "meV_per_%_of_strain_under_uniaxial_stress": {"[1 0 0]": {"HSE06": -153, "DD-r²SCAN": -162, "r²SCAN": -163}, "[0 1 0]": {"HSE06": -130, "DD-r²SCAN": -137, "r²SCAN": -140}, "[1 1 0]": {"HSE06": -134, "DD-r²SCAN": -138, "r²SCAN": -137}}}}], "levels": [{"transition": "(+4/+2)", "above_the_valence_band_eV": {"HSE06": 3.27, "DD-r²SCAN": 4.19, "r²SCAN": 2.57}, "growth_of_its_distance_from_the_valence_band_meV_per_GPa": {"HSE06": -13, "DD-r²SCAN": -13, "r²SCAN": -13}, "growth_of_its_distance_from_the_conduction_band_meV_per_GPa": {"HSE06": 64, "DD-r²SCAN": 63, "r²SCAN": 63}}, {"transition": "(+2/+1)", "above_the_valence_band_eV": {"HSE06": 5.44, "DD-r²SCAN": 6.65, "r²SCAN": 4.7}, "growth_of_its_distance_from_the_valence_band_meV_per_GPa": {"HSE06": -8, "DD-r²SCAN": -8, "r²SCAN": -8}, "growth_of_its_distance_from_the_conduction_band_meV_per_GPa": {"HSE06": 59, "DD-r²SCAN": 58, "r²SCAN": 58}}], "agreement_of_the_methods": "Each of the defect's volumes and slopes has 3 methods. Of the 18 that aren't close to zero, they agree on every sign, and their range is a median 6% of the largest size. They agree on the order of the charges' volumes.", "series_in_HSE06": {"hydrostatic_pressure": {"volume_change_%": [-1.5, 0.0, 1.5], "pressure_GPa": [3.99, 0.0, -3.74], "band_gap_eV": [8.369, 8.17, 7.973], "charge_+4": {"change_in_formation_energy_meV": [616, 0, -599], "the_same_at_the_conduction_band_meV": [1412, 0, -1387], "mean_distance_from_W_to_its_3_nearest_O_Å": [1.84, 1.843, 1.845]}, "charge_+2": {"change_in_formation_energy_meV": [517, 0, -506], "the_same_at_the_conduction_band_meV": [915, 0, -900], "mean_distance_from_W_to_its_6_nearest_O_Å": [2.074, 2.08, 2.086]}, "charge_+1": {"change_in_formation_energy_meV": [486, 0, -476], "the_same_at_the_conduction_band_meV": [685, 0, -673], "mean_distance_from_W_to_its_6_nearest_O_Å": [2.128, 2.135, 2.143]}, "(+4/+2)_above_the_valence_band_eV": [3.225, 3.275, 3.321], "(+2/+1)_above_the_valence_band_eV": [5.411, 5.441, 5.471]}, "biaxial_strain_on_(0 0 1)": {"strain_%": [-2.0, -1.0, 0.0, 1.0, 2.0], "stress_GPa": [-13.01, -6.29, 0.0, 5.88, 11.37], "volume_change_per_unit_strain": 1.52, "band_gap_eV": [8.594, 8.408, 8.17, 7.843, 7.519], "rise_of_the_valence_top_beyond_its_mean_slope_meV": [222, 88, 0, -2, -6], "charge_+4": {"change_in_formation_energy_meV": [1376, 583, 0, -214, -417], "the_same_at_the_conduction_band_meV": [3072, 1535, 0, -1522, -3021], "mean_distance_from_W_to_its_3_nearest_O_Å": [1.835, 1.839, 1.843, 1.847, 1.851]}, "charge_+2": {"change_in_formation_energy_meV": [1105, 502, 0, -315, -624], "the_same_at_the_conduction_band_meV": [1953, 978, 0, -969, -1926], "mean_distance_from_W_to_its_6_nearest_O_Å": [2.066, 2.073, 2.08, 2.088, 2.095]}, "charge_+1": {"change_in_formation_energy_meV": [1010, 486, 0, -398, -790], "the_same_at_the_conduction_band_meV": [1434, 724, 0, -725, -1441], "mean_distance_from_W_to_its_6_nearest_O_Å": [2.12, 2.127, 2.135, 2.144, 2.152]}, "(+4/+2)_above_the_valence_band_eV": [3.139, 3.234, 3.275, 3.224, 3.171], "(+2/+1)_above_the_valence_band_eV": [5.346, 5.425, 5.441, 5.359, 5.276]}, "uniaxial_stress_along_[1 0 0]_unless_another_is_named": {"strain_%": [-1.0, 0.0, 1.0], "stress_GPa": [-4.3, 0.0, 4.23], "volume_change_per_unit_strain": 0.53, "band_gap_eV": [8.242, 8.17, 8.053], "rise_of_the_valence_top_beyond_its_mean_slope_meV": [40, 0, 0], "charge_+4": {"change_in_formation_energy_meV": [239, 0, -77], "the_same_at_the_conduction_band_meV": [527, 0, -545], "mean_distance_from_W_to_its_3_nearest_O_Å": [1.841, 1.843, 1.844]}, "charge_+2": {"change_in_formation_energy_meV": [190, 0, -117], "the_same_at_the_conduction_band_meV": [334, 0, -351], "mean_distance_from_W_to_its_6_nearest_O_Å": [2.078, 2.08, 2.083]}, "charge_+1": {"direction": ["[0 1 0]", null, "[1 0 0]"], "change_in_formation_energy_meV": [163, 0, -164], "the_same_at_the_conduction_band_meV": [235, 0, -281], "mean_distance_from_W_to_its_6_nearest_O_Å": [2.133, 2.135, 2.139]}, "(+4/+2)_above_the_valence_band_eV": [3.25, 3.275, 3.255], "(+2/+1)_above_the_valence_band_eV": [5.415, 5.441, 5.394]}}, "run_times": ["HSE06 relaxation and search for lower states of the perfect supercell, in the DFT code (190 atoms): 35 s on one H200.", "HSE06 relaxation and search for lower states, in the DFT code, 3 runs (191 atoms): 28 to 63 s each on one H100.", "HSE06 relaxations and searches for lower states under strain of the perfect supercell, in the DFT code (190 atoms): 43 s on one H100.", "HSE06 relaxations and searches for lower states under strain of the perfect supercell, in the DFT code, 3 runs (190 atoms): 38 to 74 s each on one H200.", "HSE06 relaxations and searches for lower states under strain, in the DFT code, 3 runs (191 atoms): 170 to 401 s each on one H100.", "DD-r²SCAN relaxation and search for lower states of the perfect supercell, in the DFT code (190 atoms): 36 s on one H200.", "DD-r²SCAN relaxation and search for lower states, in the DFT code, 3 runs (191 atoms): 37 to 209 s each on one H100.", "r²SCAN relaxation and search for lower states of the perfect supercell, in the DFT code (190 atoms): 118 s on 8 vCPUs (AMD EPYC).", "r²SCAN relaxation and search for lower states, in the DFT code, 3 runs (191 atoms): 266 to 631 s each on 8 vCPUs (Intel Xeon)."]}